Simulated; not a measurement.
{"property": "nucleation of a metal on a surface: a small cluster, flat against heaped", "metal": "W", "atoms": 2, "substrate": "bare rutile TiO₂(110)", "series": ["W clusters on bare rutile TiO₂(110), by the number of atoms", "Clusters of 2 atoms on bare rutile TiO₂(110), by the metal", "Clusters of 2 W atoms, by the substrate"], "slab": "The slab was cut from the bulk crystal, with 3 trilayers, of which the lowest is held. Its back has split water, which stands in for the crystal below. Its cell has 126 atoms. Binding on this face swings with the number of layers. The slab's highest filled level lies in its lower half, about 0.3 eV inside the upper half's gap.", "method": "Plane-wave PAW DFT, with a dipole correction, a 2×2 k-mesh and 0.03 eV of Gaussian smearing, from which the energies are extrapolated to none. r²SCAN+rVV10 (cutoff 570 eV) chose the structures. PBEsol (510 eV) and rev-vdW-DF2 (510 eV) relaxed those again wherever they give a value, with no wider search. All are on r²SCAN+rVV10's lattice. HSE06+D3(BJ) (510 eV) gives single points on r²SCAN+rVV10's structures. In the DFT code each final energy had a search for lower electronic states with collinear spins, which doesn't try every magnetic order. There is no spin–orbit, zero-point or thermal term, and no vibrations were calculated. The free atom is in each method's lowest state, which needn't be the real atom's.", "search": "The learned potentials PET-MAD-S v1.6.0 and PET-OMat-S v1.0.0 (with D3) and a third one relaxed 350 random, grown and altered starts, and any that split or came within 4.3 Å of its periodic image was dropped. r²SCAN+rVV10 at 450 eV on a 1×1 k-mesh shifted off Γ began to relax 18 of their low structures, and went on with 12, of which 4 had the full settings. A potential also chose some of the relaxations' steps, but every structure here ends on DFT's own forces (at most 0.06 eV/Å, or 0.08 in the other relaxed methods).", "definitions": "A cluster is heaped if an atom sits on top of others, or stands over 1.2 Å above one and clearly further from the slab, so an upright one counts. Any other is called flat, and can be tilted, puckered or even three-dimensional. Either may be a saddle. One under which a bond of the slab has parted counts apart, as reacted. Reactions, alloying and defects weren't searched for. But for their difference, the energies are of the lower of flat and heaped, and a positive binding is a gain.", "known_errors": "This method missed our own marks against measurements. In r²SCAN+rVV10, dimers' binding on metals had a median error of 47% (0.09 eV; always guessing the measured median gives 34%), too strong in 6 of 14, with the right sign in 10 of 11 changes over 0.1 eV. Lone atoms' binding, nearly all on metals, had a median error of 26% (0.53 eV; always guessing the measured median gives 15%), too strong in 21 of 26, with the right sign in 48 of 62 changes over 0.1 eV. Whether the flat cluster of six is the lower gave the observed wetting in 50 of 59 pairs, and wrongly said 'wets' in 9 and 'does not wet' in 0, while guessing that metals alone are wetted gets 50. No nitride, silica or passivated face was among these. A search of twice the effort from another seed, on 25 random pairs of this sort, ended over 0.1 eV lower for 8 of 129 structures and as much higher for 1 (by at most 1.2 eV, or 11% of that one's binding against free atoms). It found 6 forms that the first hadn't, and missed 3. With a denser mesh (and a metal one layer thicker) or a wider sheet, the binding per atom of 12 clusters of four against free atoms moved by at most 0.09 eV (2%). Heaped less flat moved by at most 0.11 eV (10% of its mean size), but for one case whose new search missed the lowest heap, by 2.0 eV.", "doubts": ["Some of these results are doubtful; see the notes after them."], "energies_eV": {"binding per atom, against lone adatoms": {"r²SCAN+rVV10": 0.84, "PBEsol": 0.97, "rev-vdW-DF2": 0.79, "HSE06+D3(BJ)": 1.33}, "binding of the last atom, against a lone adatom": {"r²SCAN+rVV10": 1.68, "PBEsol": 1.93, "rev-vdW-DF2": 1.59, "HSE06+D3(BJ)": 2.67}, "energy per atom over the bulk metal": {"r²SCAN+rVV10": 3.59, "PBEsol": 3.54, "rev-vdW-DF2": 3.44}, "binding per atom, against free atoms": {"r²SCAN+rVV10": 4.76, "PBEsol": 5.6, "rev-vdW-DF2": 5.29, "HSE06+D3(BJ)": 4.63}}, "agreement_on_the_sign": {"binding per atom, against lone adatoms": "all 4 methods agree"}, "forms_not_found": {"heaped": "Of the heaped structures that r²SCAN+rVV10 followed, 8 became flat."}, "reacted_over_the_lowest_intact_in_r²SCAN+rVV10_eV": -0.63, "structures_in_r²SCAN+rVV10": {"surface_cell_ang": [[10.97, 0.0], [3.31, 10.46]], "flat": {"shape": "a line", "raised_atoms": 0, "distances_between_neighbours_ang": [2.46], "each_atom's_nearest_in_the_slab_ang": ["O 1.97, O 2.20", "O 1.97, O 2.20"], "heights_over_the_clean_slab's_highest_atom_but_H_ang": [0.51, 0.51], "largest_move_of_a_slab_atom_but_H_ang": 0.36, "bader_charge_e": 1.5, "atoms'_Hirshfeld_moments_muB": [0.9, -0.9], "moment_of_the_cell_muB": 0.0, "highest_filled_and_lowest_empty_level_on_the_mesh_from_the_vacuum_eV": [-4.77, -4.52], "binding_within_the_cluster_lifted_off_and_frozen_eV": 3.04, "binding_of_that_frozen_cluster_to_the_slab_eV": 6.48, "distance_to_its_periodic_image_ang": 9.5, "atoms_from_its_middle_ang": ["W 0.82 -0.92 0.00", "W -0.82 0.92 0.00"], "nearest_slab_atoms_ang": ["O -0.73 1.07 -1.96", "O 0.73 -1.07 -1.96", "O 2.86 -1.54 -0.51", "O -2.86 1.54 -0.52", "O -0.64 3.19 -0.52", "O 0.64 -3.20 -0.52", "Ti 1.28 0.88 -1.78", "Ti -1.28 -0.88 -1.78", "Ti -1.97 2.72 -1.87", "Ti 1.96 -2.73 -1.87"]}, "reacted": {"shape": "a line", "distances_between_neighbours_ang": [2.52], "each_atom's_nearest_in_the_slab_ang": ["O 1.96, O 2.00, O 2.04", "O 1.92, O 1.96"], "heights_over_the_clean_slab's_highest_atom_but_H_ang": [0.46, 0.49], "slab_bonds_parted": {"O–Ti": 2}, "largest_move_of_a_slab_atom_but_H_ang": 2.41, "bader_charge_e": 2.16, "atoms'_Hirshfeld_moments_muB": [0.0, 0.0], "moment_of_the_cell_muB": 1.5, "work_function_eV": 4.44, "distance_to_its_periodic_image_ang": 9.7, "atoms_from_its_middle_ang": ["W 0.74 -1.02 -0.02", "W -0.74 1.02 0.02"], "nearest_slab_atoms_ang": ["O 1.18 0.96 0.09", "O -2.53 1.59 -0.52", "O 0.98 -0.83 -1.95", "O 0.75 -2.98 -0.44", "O -0.46 3.20 -0.55", "O 3.03 -1.47 -0.52", "Ti -1.04 -0.84 -1.76", "Ti 2.22 -2.60 -1.91", "Ti -1.83 2.92 -1.89", "Ti 1.64 1.10 -1.85", "O -1.57 -2.71 -1.58", "O -3.04 -0.73 -1.63"]}}, "states_in_HSE06+D3(BJ)": {"flat": {"moment_of_the_cell_muB": 0.0, "highest_filled_and_lowest_empty_level_on_the_mesh_from_the_vacuum_eV": [-5.05, -4.19]}, "clean slab": {"band_edges_from_the_vacuum_on_a_2x2_mesh_through_Gamma_eV": [-8.27, -4.88]}}, "lone_adatom": {"binding_against_the_free_atom_eV": {"r²SCAN+rVV10": 3.92, "PBEsol": 4.64, "rev-vdW-DF2": 4.5, "HSE06+D3(BJ)": 3.29}, "in_r²SCAN+rVV10": {"each_atom's_nearest_in_the_slab_ang": ["O 1.80, O 1.82"], "heights_over_the_clean_slab's_highest_atom_but_H_ang": [0.9], "largest_move_of_a_slab_atom_but_H_ang": 0.57, "bader_charge_e": 1.41, "atoms'_Hirshfeld_moments_muB": [2.0], "moment_of_the_cell_muB": 2.5, "work_function_eV": 4.56}}, "free_atom's_unpaired_electrons": {"r²SCAN+rVV10": 6.0, "PBEsol": 6.0, "rev-vdW-DF2": 6.0, "HSE06+D3(BJ)": 6.0}, "bulk_metal_cohesive_energy_eV": {"r²SCAN+rVV10": 8.35, "PBEsol": 9.14, "rev-vdW-DF2": 8.73}, "clean_slab_in_r²SCAN+rVV10": {"band_edges_from_the_vacuum_on_a_2x2_mesh_through_Gamma_eV": [-7.53, -5.3]}, "notes_on_the_results": {"doubts": ["With 1 and 2 W a reacted structure lies lower in r²SCAN+rVV10, so the intact ones that the energies use are only metastable.", "The program questioned the state or energy of the lone adatom in HSE06+D3(BJ) (changed_filling, excitonic_instability)."]}, "run_times": ["relaxations with a learned potential, and not DFT, 5 runs (127 to 128 atoms): 2 to 26 s each on one shared H100.", "search for a cluster's structures on the learned potential PET-MAD-S v1.6.0, 2 runs (127 to 128 atoms): 495 to 970 s each on 8 vCPUs (AMD EPYC).", "search for a cluster's structures on the learned potential PET-OMat-S v1.0.0, 2 runs (127 to 128 atoms): 440 to 817 s each on 8 vCPUs (AMD EPYC).", "r²SCAN+rVV10 points of a first look at a cluster, in the DFT code, 12 runs (127 to 128 atoms): 294 to 1,404 s each on 8 vCPUs (AMD EPYC, AMD EPYC 9755, Intel Xeon).", "r²SCAN+rVV10 points of a first look at a cluster (first steps chosen on PET-MAD-S v1.6.0, corrected to them), in the DFT code, 6 runs (127 to 128 atoms): 306 to 1,164 s each on 8 vCPUs (AMD EPYC 9755, Intel Xeon).", "r²SCAN+rVV10 points of a first look at a cluster (first steps chosen on PET-OMat-S v1.0.0, corrected to them), in the DFT code, 11 runs (127 to 128 atoms): 388 to 1,391 s each on 8 vCPUs (AMD EPYC, AMD EPYC 9755, Intel Xeon).", "r²SCAN+rVV10 points that relax a cluster, in the DFT code, 3 runs (127 to 128 atoms): 347 to 1,194 s each on 8 vCPUs (AMD EPYC, AMD EPYC 9755).", "r²SCAN+rVV10 points that relax a cluster (first steps chosen on PET-MAD-S v1.6.0, corrected to them), in the DFT code, 6 runs (127 to 128 atoms): 495 to 1,553 s each on 8 vCPUs (AMD EPYC, AMD EPYC 9755).", "r²SCAN+rVV10 points that relax a cluster (first steps chosen on PET-OMat-S v1.0.0, corrected to them), in the DFT code, 8 runs (127 to 128 atoms): 394 to 3,790 s each on 8 vCPUs (AMD EPYC, AMD EPYC 9755, Intel Xeon).", "r²SCAN+rVV10 points that relax a cluster, with the search for lower states, in the DFT code, 4 runs (127 to 128 atoms): 1,277 to 5,279 s each on 16 vCPUs (AMD EPYC, AMD EPYC 9755, Intel Xeon).", "r²SCAN+rVV10 points that relax a cluster, with the search for lower states (first steps chosen on PET-OMat-S v1.0.0, corrected to them), in the DFT code (128 atoms): 1,731 s on 16 vCPUs (Intel Xeon).", "r²SCAN+rVV10 points that relax a cluster, with the search for lower states (first steps chosen on PET-MAD-S v1.6.0, corrected to them), in the DFT code, 3 runs (127 to 128 atoms): 1,291 to 3,024 s each on 16 vCPUs (Intel Xeon, Intel Xeon 6975P-C).", "PBEsol points that relax a cluster, with the search for lower states, in the DFT code, 2 runs (127 to 128 atoms): 368 to 866 s each on 16 vCPUs (AMD EPYC, Intel Xeon).", "rev-vdW-DF2 points that relax a cluster, with the search for lower states, in the DFT code, 2 runs (127 to 128 atoms): 772 to 2,081 s each on 16 vCPUs (Intel Xeon, Intel Xeon 6975P-C).", "HSE06+D3(BJ) single point of a cluster on its slab, with the search for lower states, in the DFT code, 2 runs (127 to 128 atoms): 126 to 322 s each on one H100.", "r²SCAN+rVV10 single points of a cluster lifted off its slab, with the search for lower states, in the DFT code (2 atoms): 272 s on 8 vCPUs (Intel Xeon).", "r²SCAN+rVV10 relaxation of a clean slab (126 atoms): 274 s on 16 vCPUs (AMD EPYC).", "test of whether clusters break a slab's bonds, on the learned potential PET-MAD-S v1.6.0 (130 atoms): 405 s on 4 vCPUs (AMD EPYC).", "test of whether clusters break a slab's bonds, on the learned potential PET-OMat-S v1.0.0 (130 atoms): 339 s on 4 vCPUs (AMD EPYC).", "drawing of a cluster's random starts, 14 runs (127 to 132 atoms): 3 to 5 s each on 4 vCPUs (AMD EPYC, Intel Xeon).", "PBEsol relaxation of a clean slab, 2 runs (126 atoms): 44 to 120 s each on 16 vCPUs (AMD EPYC).", "rev-vdW-DF2 relaxation of a clean slab, 2 runs (126 atoms): 45 to 141 s each on 16 vCPUs (AMD EPYC).", "r²SCAN+rVV10 single point of a clean slab, with the search for lower states, in the DFT code (126 atoms): 204 s on 16 vCPUs (AMD EPYC).", "r²SCAN+rVV10 states of a free atom in the DFT code (1 atoms): 43 s on 8 vCPUs (AMD EPYC).", "r²SCAN+rVV10 relaxation of a bulk metal in the DFT code (1 atoms): 11 s on 8 vCPUs (AMD EPYC).", "r²SCAN+rVV10 single point of a clean slab, for its band edges, in the DFT code (126 atoms): 11 s on one H200.", "PBEsol single point of a clean slab, with the search for lower states, in the DFT code (126 atoms): 107 s on 16 vCPUs (AMD EPYC).", "PBEsol states of a free atom in the DFT code (1 atoms): 14 s on 8 vCPUs (AMD EPYC).", "PBEsol relaxation of a bulk metal in the DFT code (1 atoms): 8 s on 8 vCPUs (AMD EPYC).", "rev-vdW-DF2 single point of a clean slab, with the search for lower states, in the DFT code (126 atoms): 108 s on 16 vCPUs (AMD EPYC).", "rev-vdW-DF2 states of a free atom in the DFT code (1 atoms): 27 s on 8 vCPUs (AMD EPYC).", "rev-vdW-DF2 relaxation of a bulk metal in the DFT code (1 atoms): 9 s on 8 vCPUs (AMD EPYC).", "HSE06+D3(BJ) single point of a clean slab, with the search for lower states, in the DFT code (126 atoms): 60 s on one H200.", "HSE06+D3(BJ) states of a free atom in the DFT code (1 atoms): 36 s on 8 vCPUs (AMD EPYC).", "HSE06+D3(BJ) single point of a clean slab, for its band edges, in the DFT code (126 atoms): 9 s on one H200."]}